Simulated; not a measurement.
{"formula": "NaYB12", "space_group": "Fm-3m", "property": "Bader charges", "method": {"name": "r²SCAN, with Bader's analysis of the density", "program": "our DFT code", "known_error": "In our tests on over 100 crystals, our DFT code's and VASP's mean charges of an element differed by 0.01 e in the median, and by about 0.3 e at most, in perchlorates, where our DFT code's match a calculation with all the electrons."}, "notes": ["A Bader charge is not an oxidation state: in a salt it's usually smaller, and in an alloy it also counts how the atoms share the space.", "Our own script averages the atoms' charges, and gives any maximum of the density on a bond between two like atoms of a non-metal or metalloid to those atoms.", "Electrons between the atoms, as in an electride, count as an atom's unless the density has a maximum there."], "caution": "The crystal's structure or ground state is in some doubt; see the notes after the results.", "structure": {"cell": {"a": 8.238}, "sites": [["Na", "4a", 0, 0, 0], ["Y", "4b", 0.5, 0.5, 0.5], ["B", "48g", 0.1007, 0.25, 0.25]], "relaxed_in": "r²SCAN", "starting_structure": "a guess, made by putting other elements into another crystal's structure, and relaxing or resizing it with learned potentials"}, "values": {"mean_charges_e": {"Na": 0.89, "Y": 2.12, "B": -0.25}, "mean_basin_volumes_Å3": {"Na": 8.8, "Y": 14.9, "B": 9.7}}, "ground_state": {"method": "r²SCAN", "program": "our DFT code", "energy_above_hull_meV_per_atom": 0, "magnetic_order": "none"}, "notes_on_the_results": {"notes": ["The remaining notes are on the crystal's structure and ground state.", "Learned potentials relaxed some other structures of this formula and put them higher, and DFT didn't calculate them, so one may still be lower.", "The ground state's bands, in r²SCAN, touch or overlap only slightly, and that functional can close a real gap."]}, "run_times": {"this_property": ["Our DFT code, r²SCAN single point with Bader charges (14 atoms, 9×9×9 k-mesh): 9 s on 4 vCPUs (AMD EPYC)."]}}